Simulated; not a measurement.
{"series": "Adsorption of water and the alcohols, ROH, on hydroxylated bixbyite Y₂O₃(111), with 3.1 bridging OH per nm²", "what_changes": "the group R", "about": "These values are gathered from the members' own records, and the series may have further members that aren't given here. A pair of members is compared in the methods that have both. The methods disagree on it if two put it in opposite orders, each by more than any stated margin, and it's otherwise too close to tell if one is within that margin. Signs are counted likewise. A percentage is null where the mean size is within the margin. Agreement between methods doesn't show that they're right.", "quantities": [{"quantity": "adsorption energy, in eV", "methods_and_checks": ["Plane-wave PAW DFT, with one adsorbate in a periodic slab's cell. A learned potential proposed the poses, r²SCAN+rVV10 relaxed the best, and the other functionals took its lowest structure, which they relaxed again on metals and left as it was elsewhere, so another form may be lower in them. Each value is for the lowest structure found in which the adsorbate stays whole, counted from the clean slab and the free adsorbate, and is negative for binding. A member that reacted in every start, or in effect in its lowest structure, is missing. Reactions weren't searched for and no barrier was calculated, so a member with no remark on a lower product may be only metastable too. Members can also differ in their cell, as each one's coverage shows, and unlike surfaces in their slab's thickness and in how fully they're ended."], "members": [{"member": "H2O", "note": "0.5 per nm²; O bonded to the surface's Y at 2.41 Å, hydrogen-bonded, with 1 Y–O bond of the slab opened; the search also met a lower product of a reaction, at -1.14 eV in r²SCAN+rVV10; its class is unchecked against measurements", "r²SCAN+rVV10": -1.07, "rev-vdW-DF2": -0.98, "RPBE-D3": -0.91, "HSE06-D3": -1.08, "ωB97M-V": -1.0}, {"member": "MeOH", "note": "0.5 per nm²; O bonded to the surface's Y at 2.39 Å, hydrogen-bonded, with 1 Y–O bond of the slab opened; its class is unchecked against measurements", "r²SCAN+rVV10": -1.14, "rev-vdW-DF2": -1.05, "RPBE-D3": -0.98, "HSE06-D3": -1.18, "ωB97M-V": -1.08}, {"member": "EtOH", "note": "0.5 per nm²; O bonded to the surface's Y at 2.40 Å, hydrogen-bonded, with 1 Y–O bond of the slab opened; the search also met a lower product of a reaction, at -1.51 eV in r²SCAN+rVV10; its class is unchecked against measurements", "r²SCAN+rVV10": -1.21, "rev-vdW-DF2": -1.11, "RPBE-D3": -1.07, "HSE06-D3": -1.28, "ωB97M-V": -1.17}], "agreement": {"margin": 0.05, "all methods": {"on_each_member's_sign": {"agree": 3, "disagree": 0}, "on_each_pair's_order": {"agree": 3, "disagree": 0}}, "rev-vdW-DF2 against r²SCAN+rVV10": {"on_each_member's_sign": {"agree": 3, "disagree": 0}, "on_each_pair's_order": {"agree": 3, "disagree": 0}, "mean_difference": 0.0933, "mean_absolute_difference_as_percent_of_the_mean_size": 8.2, "mean_absolute_difference_in_changes_between_members_as_percent_of_their_mean_size": 7.1}, "RPBE-D3 against r²SCAN+rVV10": {"on_each_member's_sign": {"agree": 3, "disagree": 0}, "on_each_pair's_order": {"agree": 3, "disagree": 0}, "mean_difference": 0.153, "mean_absolute_difference_as_percent_of_the_mean_size": 13.5, "mean_absolute_difference_in_changes_between_members_as_percent_of_their_mean_size": 14.3}, "HSE06-D3 against r²SCAN+rVV10": {"on_each_member's_sign": {"agree": 3, "disagree": 0}, "on_each_pair's_order": {"agree": 3, "disagree": 0}, "mean_difference": -0.04, "mean_absolute_difference_as_percent_of_the_mean_size": 3.5, "mean_absolute_difference_in_changes_between_members_as_percent_of_their_mean_size": 42.9}, "ωB97M-V against r²SCAN+rVV10": {"on_each_member's_sign": {"agree": 3, "disagree": 0}, "on_each_pair's_order": {"agree": 3, "disagree": 0}, "mean_difference": 0.0567, "mean_absolute_difference_as_percent_of_the_mean_size": 5.0, "mean_absolute_difference_in_changes_between_members_as_percent_of_their_mean_size": 21.4}}}]}